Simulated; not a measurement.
{"property": "segregation of a dopant, solute or vacancy to a planar fault", "host": "InP", "host_structure": "zinc-blende", "fault": "antiphase boundary on (1 1 0)", "guest": "As on a site of P, neutral", "series": ["Guests on sites of P at the antiphase boundary on (1 1 0) in zinc-blende InP"], "definition": "A segregation energy is that of the cell with the guest at a site, less that with it at the reference, 7.3 Å from the fault's middle. A negative one means that the fault binds the guest. The two elements change places across the boundary, so that as built like atoms bond, as many of each. As the clean fault relaxed, its two sides moved 0.7 Å sideways from the ideal structure's. The record is for this charge alone, which needn't be the stable one.", "method": "r²SCAN in our DFT code, with plane waves and PAW, in a fixed periodic cell of 192 sites, in which the faults lie 17 Å apart and the guest 11.8 Å from its images. The learned potential PET-MAD, which knows no charge, relaxed 16 starts, with the guest or its neighbours pushed off each site. r²SCAN relaxed every atom, from each ideal site, shaken and without symmetry. The plane waves faded out smoothly about a cutoff of 390 eV, with Gaussian smearing of 0.01 eV, and energies are taken to zero width. The k-mesh was 2×2×1, shifted off Γ. Our DFT code's search for lower electronic states ran on each final structure, and included magnetic ones. HSE06 and PBEsol repeated the main sites as single points on r²SCAN's structures, at 300 and 300 eV. The structures were scaled by 0.995 for PBEsol, which brings the pure host to that functional's own volume. As one of a random few per cent, r²SCAN's single points were repeated in VASP 6.6.1, at 520 eV and from our DFT code's moments. There is no spin–orbit coupling, and no vibration or temperature. Neighbours are listed out to 3.12 Å, or to 1.22 times the nearest one's distance if that is more.", "known_errors": "No segregation energy has been checked against a measurement. Wider or longer cells moved ten guests' energies by 0.003 eV (3%) on average, and at most by 0.019. A search with about three times the starts, and harder shakes, changed one of 32 cases drawn at random by over 0.01 eV: an interstitial H, by 0.08. None of those guests had a lone pair.", "doubts": ["Some of these results are doubtful; see the notes after them."], "segregation_energy_on_the_site_nearest_the_fault's_middle_eV": {"r2SCAN": 0.028, "HSE06": 0.023, "PBEsol": 0.033, "r2SCAN in VASP": 0.035}, "agreement": "The methods agree on the sign. They span 0.012, or 40% of their mean size.", "lowest_site_near_the_fault": {"height_ang": -3.2, "segregation_energy_eV": {"r2SCAN": 0.017, "HSE06": 0.019, "PBEsol": 0.016, "r2SCAN in VASP": 0.017}}, "sites": [{"height_ang": -1.0, "segregation_energy_eV": {"r2SCAN": 0.028, "HSE06": 0.023, "PBEsol": 0.033, "r2SCAN in VASP": 0.035}, "r2SCAN": {"without_the_guest": {"neighbours_ang": "1 P at 2.219, 2 In at 2.594, 1 In at 2.616", "bader_charge_e": -0.66}, "neighbours_ang": "1 P at 2.332, 2 In at 2.658, 1 In at 2.678", "move_off_the_site_ang": 0.04, "bader_charge_e": -0.53, "gap_on_a_mesh_that_misses_the_band_edges_eV": 1.57}}, {"height_ang": -3.2, "segregation_energy_eV": {"r2SCAN": 0.017, "HSE06": 0.019, "PBEsol": 0.016, "r2SCAN in VASP": 0.017}, "r2SCAN": {"without_the_guest": {"neighbours_ang": "1 In at 2.545, 3 In at 2.553", "bader_charge_e": -0.98}, "neighbours_ang": "1 In at 2.609, 3 In at 2.616", "move_off_the_site_ang": 0.0, "bader_charge_e": -0.87, "gap_on_a_mesh_that_misses_the_band_edges_eV": 1.56}}, {"height_ang": -5.18, "segregation_energy_eV": {"r2SCAN": -0.018}, "r2SCAN": {"without_the_guest": {"neighbours_ang": "2 In at 2.558, 1 In at 2.564, 1 In at 2.573", "bader_charge_e": -0.97}, "neighbours_ang": "2 In at 2.620, 1 In at 2.628, 1 In at 2.635", "move_off_the_site_ang": 0.01, "bader_charge_e": -0.86, "gap_on_a_mesh_that_misses_the_band_edges_eV": 1.58}}, {"height_ang": -7.35, "role": "the reference", "stands_at_eV": 0.0, "r2SCAN": {"without_the_guest": {"neighbours_ang": "1 In at 2.551, 3 In at 2.559", "bader_charge_e": -0.97}, "neighbours_ang": "1 In at 2.614, 3 In at 2.620", "move_off_the_site_ang": 0.01, "bader_charge_e": -0.86, "gap_on_a_mesh_that_misses_the_band_edges_eV": 1.58}}], "relaxation_volume_at_the_reference_from_the_cell's_pressure_r2SCAN_ang3": 4.9, "clean_fault_r2SCAN": {"energy_mJ_per_m2": 469, "expansion_along_the_normal_ang": 0.007, "volume_for_each_site_ang3": 25.77}, "perfect_crystal_r2SCAN": {"space_group": "F-43m (216)", "unstrained_cell_to_which_the_indices_refer": {"a_ang": 5.907, "b_ang": 5.907, "c_ang": 5.907, "alpha": 90.0, "beta": 90.0, "gamma": 90.0}, "bulk_modulus_at_fixed_shape_and_sites_GPa": 68, "unstrained_gap_eV": 1.03}, "structures_r2SCAN": {"about": "The atoms are those nearest the guest, in Å from it, with z along the fault's normal.", "cell_ang": [[0.0, 11.814, 0.0], [-12.53, 0.0, 0.0], [0.0, 0.0, 33.429]], "at_a_height_of_-1.0_ang": ["As 0.000 0.000 0.000", "P 0.000 1.028 2.094", "In -2.152 -1.560 0.007", "In 2.152 -1.560 0.007", "In 0.000 1.644 -2.115", "In 2.090 2.542 2.058", "In -2.091 2.542 2.058", "P 2.096 -2.857 -2.184", "P -2.097 -2.857 -2.184", "P 0.000 0.104 -4.171", "In 0.000 -0.578 4.135", "P 4.191 0.027 0.029", "P -4.191 0.027 0.029", "P -2.100 3.084 -2.182", "P 2.100 3.084 -2.182", "In -2.099 -3.386 2.056", "In 2.099 -3.386 2.056"], "at_the_reference": ["As 0.000 0.000 0.000", "In 0.000 1.516 2.130", "In 2.135 -1.515 0.085", "In -2.134 -1.515 0.085", "In 0.000 1.514 -2.142", "P -2.097 2.967 -2.019", "P 2.097 -2.968 -2.018", "P 2.098 2.967 -2.019", "P -2.096 -2.968 -2.018", "P 0.000 0.008 4.176", "P 4.186 0.001 0.005", "P -4.186 0.001 0.005", "P 0.000 0.000 -4.205", "P -2.096 -2.968 2.192", "P 2.097 -2.968 2.192", "P 2.099 2.969 2.190", "P -2.098 2.969 2.190"]}, "notes_on_the_results": {"doubts": ["The two farthest sites differ by 0.018 eV, or 64% of the largest energy near the fault, so the reference is that uncertain."]}, "run_times": ["r²SCAN relaxation of the perfect crystal, in our DFT code (2 atoms): 7 s on 8 vCPUs (AMD EPYC).", "a search of a boundary's structures on the learned potential PET-MAD (32 atoms): 33 s on 16 vCPUs (Intel Xeon).", "r²SCAN relaxation of a fault, with single points of it and of the perfect crystal, in our DFT code (32 atoms): 157 s on 16 vCPUs (AMD EPYC).", "a search of a guest's sites and forms on the learned potential PET-MAD (192 atoms): 57 s on 16 vCPUs (Intel Xeon).", "r²SCAN runs of the wide cell without a guest, in our DFT code, 2 runs (192 atoms): 12 to 101 s each on 16 vCPUs (AMD EPYC).", "r²SCAN relaxation and single point of a guest at one site, in our DFT code, 4 runs (192 atoms): 298 to 321 s each on 16 vCPUs (AMD EPYC).", "HSE06 single points on r²SCAN's structures, in our DFT code (192 atoms): 70 s on one H200.", "PBEsol search for the perfect crystal's volume, in our DFT code (2 atoms): 4 s on 8 vCPUs (AMD EPYC).", "PBEsol single points on r²SCAN's structures, in our DFT code, 3 runs (192 atoms): 110 to 118 s each on 16 vCPUs (AMD EPYC)."]}